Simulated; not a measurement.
{"series": "Adsorption of MoF6 on hydroxylated HfO₂", "what_changes": "its form and face", "about": "These values are gathered from the members' own records, and the series may have further members that aren't given here. A pair of members is compared in the methods that have both. The methods disagree on it if two put it in opposite orders, each by more than any stated margin, and it's otherwise too close to tell if one is within that margin. Signs are counted likewise. A percentage is null where the mean size is within the margin. Agreement between methods doesn't show that they're right.", "quantities": [{"quantity": "adsorption energy, in eV", "methods_and_checks": ["Plane-wave PAW DFT, with one adsorbate in a periodic slab's cell. A learned potential proposed the poses, r²SCAN+rVV10 relaxed the best, and the other functionals took its lowest structure, which they relaxed again on metals and left as it was elsewhere, so another form may be lower in them. Each value is for the lowest structure found in which the adsorbate stays whole, counted from the clean slab and the free adsorbate, and is negative for binding. A member that reacted in every start, or in effect in its lowest structure, is missing. Reactions weren't searched for and no barrier was calculated, so a member with no remark on a lower product may be only metastable too. Members can also differ in their cell, as each one's coverage shows, and unlike surfaces in their slab's thickness and in how fully they're ended."], "members": [{"member": "hydroxylated monoclinic HfO₂(-111), with 2.3 terminal OH and 2.3 bridging OH per nm²", "note": "0.8 per nm²; Mo bonded to the surface's O at 1.95 Å, hydrogen-bonded, with 1 Mo–F bond much stretched; its class is unchecked against measurements; its own record has a doubt", "r²SCAN+rVV10": -2.8, "rev-vdW-DF2": -2.04, "RPBE-D3": -1.39, "HSE06-D3": -2.52, "ωB97M-V": -2.71}, {"member": "hydroxylated monoclinic HfO₂(001), with 7.6 bridging OH per nm²", "note": "0.9 per nm²; Mo bonded to the surface's O at 1.88 Å, hydrogen-bonded; the search also met a lower product of a reaction, at -2.99 eV in r²SCAN+rVV10; its class is unchecked against measurements", "r²SCAN+rVV10": -1.66, "rev-vdW-DF2": -1.13, "RPBE-D3": -0.74, "HSE06-D3": -1.53, "ωB97M-V": -1.63}, {"member": "amorphous HfO₂ with 6.7 OH per nm²", "note": "0.8 per nm²; Mo bonded to the surface's O at 1.74 Å, hydrogen-bonded, with 2 Hf–O and 1 O–H bonds of the slab opened, reaching below the outermost atoms; its class is unchecked against measurements", "r²SCAN+rVV10": -2.64, "rev-vdW-DF2": -2.11, "RPBE-D3": -1.8, "HSE06-D3": -2.51, "ωB97M-V": -2.67}], "agreement": {"margin": 0.05, "all methods": {"on_each_member's_sign": {"agree": 3, "disagree": 0}, "on_each_pair's_order": {"agree": 2, "disagree": 1}}, "rev-vdW-DF2 against r²SCAN+rVV10": {"on_each_member's_sign": {"agree": 3, "disagree": 0}, "on_each_pair's_order": {"agree": 2, "disagree": 1}, "mean_difference": 0.607, "mean_absolute_difference_as_percent_of_the_mean_size": 25.6, "mean_absolute_difference_in_changes_between_members_as_percent_of_their_mean_size": 20.2}, "RPBE-D3 against r²SCAN+rVV10": {"on_each_member's_sign": {"agree": 3, "disagree": 0}, "on_each_pair's_order": {"agree": 2, "disagree": 1}, "mean_difference": 1.06, "mean_absolute_difference_as_percent_of_the_mean_size": 44.6, "mean_absolute_difference_in_changes_between_members_as_percent_of_their_mean_size": 50.0}, "HSE06-D3 against r²SCAN+rVV10": {"on_each_member's_sign": {"agree": 3, "disagree": 0}, "on_each_pair's_order": {"agree": 2, "disagree": 0, "too_close_to_tell": 1}, "mean_difference": 0.18, "mean_absolute_difference_as_percent_of_the_mean_size": 7.6, "mean_absolute_difference_in_changes_between_members_as_percent_of_their_mean_size": 13.2}, "ωB97M-V against r²SCAN+rVV10": {"on_each_member's_sign": {"agree": 3, "disagree": 0}, "on_each_pair's_order": {"agree": 2, "disagree": 0, "too_close_to_tell": 1}, "mean_difference": 0.03, "mean_absolute_difference_as_percent_of_the_mean_size": 2.1, "mean_absolute_difference_in_changes_between_members_as_percent_of_their_mean_size": 10.5}}}]}